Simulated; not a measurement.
{"formula": "TaRh9Sn2", "space_group": "P4/mmm", "property": "Bader charges", "method": {"name": "r²SCAN, with Bader's analysis of the density", "program": "our DFT code", "known_error": "In our tests on over 100 crystals, our DFT code's and VASP's mean charges of an element differed by 0.01 e in the median, and by about 0.3 e at most, in perchlorates, where our DFT code's match a calculation with all the electrons."}, "notes": ["Sites are numbered by element in the order of the structure's list, and are given only where an element's atoms differ by 0.05 e or more.", "A Bader charge is not an oxidation state: in a salt it's usually smaller, and in an alloy it also counts how the atoms share the space.", "Our own script averages the atoms' charges, and gives any maximum of the density on a bond between two like atoms of a non-metal or metalloid to those atoms.", "Electrons between the atoms, as in an electride, count as an atom's unless the density has a maximum there.", "The values leave out spin–orbit coupling."], "values": {"mean_charges_e": {"Ta": 1.63, "Rh": -0.38, "Sn": 0.89}, "charges_of_unlike_sites_e": {"Rh1": -0.44, "Rh2": -0.31, "Rh3": -0.34, "Rh4": -0.42}, "mean_basin_volumes_Å3": {"Ta": 11.9, "Rh": 15.4, "Sn": 14.2}}, "structure": {"cell": {"a": 3.905, "c": 11.715}, "sites": [["Ta", "1a", 0, 0, 0], ["Rh", "1c", 0.5, 0.5, 0], ["Rh", "2e", 0, 0.5, 0.5], ["Rh", "2h", 0.5, 0.5, 0.3298], ["Rh", "4i", 0, 0.5, 0.1602], ["Sn", "2g", 0, 0, 0.3339]], "relaxed_in": "r²SCAN", "starting_structure": "a guess, made by putting other elements into another crystal's structure, and relaxing or resizing it with learned potentials"}, "ground_state": {"method": "r²SCAN", "program": "our DFT code", "energy_above_hull_meV_per_atom": 14, "magnetic_order": "none"}, "run_times": {"this_property": ["Our DFT code, r²SCAN single point with Bader charges (12 atoms, 486 k-points): 36 s on 4 vCPUs (AMD EPYC)."]}}